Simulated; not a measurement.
{"material": "P2/c ScTaO₄(010) on Immm Na₂PtO₂(011)", "family": "junctions of semiconductors and insulators", "design": {"substrate": "Na2PtO2", "film": "ScTaO4", "fit": 1}, "method": "One abrupt interface between two stoichiometric slabs in vacuum, at 0 K, with the film strained to the substrate. Indices are on the axes of each space group's standard setting. Each crystal was relaxed beforehand in r²SCAN+rVV10 in VASP. The learned potential PET-MAD ranked its faces and endings, and with D3 chose the arrangement, and but for magnetic metals and some other magnets set the film's thinning and inner displacements and each slab's far face, which DFT holds as they are. r²SCAN+rVV10 in our DFT code (PAW, 480 eV, dipole correction) relaxed up to 6 Å on each side of the interface, and the same atoms of each slab alone, for up to three pairs of endings. The values are those of the pair with the highest work of separation less the cost of its two cuts, which is the potential's less what the bare slabs gain in DFT. Band edges are those of the unstrained bulk crystals in HSE06, plus any spin–orbit shift from r²SCAN in VASP, lined up by the atoms' potentials in each slab's middle, and followed to the interface along any field there.", "check_against_measurements": {"summary": "The valence offsets were compared with published measurements on 103 pairs, whatever face was measured, and the conduction offsets on 40, many of them derived from measured gaps. They were 0.91 and 0.93 eV off (root mean square). Half of the valence offsets were within 0.38 eV, but 19 missed by over 1 eV, and the worst by 3.9 eV. Sorted afterwards, those with a face that is said to be made neutral by a partly filled plane, or with a warning of a field, did no better than predicting no change, and those with a gap of over 6 eV were about 1.2 eV off. The work and the dipole are unchecked. About a fifth of the library was added after this comparison: most of its magnets, ordered alloys and semimetals, every crystal of over 24 atoms, and those with Pr, Nd or a noble gas.", "properties": {"valence offset": {"bar": "missed, with a mean error in a change of 0.92 eV, against a bar of 0.35 and 1.76 for predicting no change", "least_change_taken_as_resolved": "0.95 eV"}, "conduction offset": {"bar": "missed, with a mean error in a change of 0.70 eV, against a bar of 0.35 and 1.42 for predicting no change", "least_change_taken_as_resolved": "0.95 eV"}}}, "known_limit": "Our DFT code often warns that a k-mesh, which is shifted off Γ, lacks the crystal's symmetry. For 107 bulk crystals with that warning, the HSE06 gaps were within 0.1 eV of VASP's. Its effect on the slabs is untested.", "warnings": ["Nothing tests how far the two crystals would react in time, or whether this interface could be grown. Other faces, endings or oxygen contents can give very different values."], "substrate": {"formula": "Na2PtO2", "space_group": "Immm", "lattice_lengths_A": [3.136, 4.539, 9.351], "face": "(011)", "cells_in_the_ending": 1, "outer_planes_before_relaxing": "Na, O at 0.7 Å, Pt at 1.3 Å, O at 1.9 Å", "on_the_relaxed_bare_face": "each element's outermost atom lies at a depth of 0.0 Å for Na, 0.6 Å for O and 1.2 Å for Pt", "hse06_gap_eV": 3.19, "r2scan_rvv10_gap_without_spin_orbit_coupling_eV": 1.97, "spin_orbit_coupling_included": true, "bare_ionisation_energy_eV": 3.05, "bare_electron_affinity_eV": -0.14}, "film": {"formula": "ScTaO4", "space_group": "P2/c", "lattice_lengths_A": [4.803, 5.675, 5.108], "face": "(010)", "cells_in_the_ending": 1, "outer_planes_before_relaxing": "O₂, Sc at 0.4 Å, Ta at 1.2 Å, O₂ at 1.6 Å", "on_the_relaxed_bare_face": "each element's outermost atom lies at a depth of 0.0 Å for O, 0.5 Å for Sc and 1.1 Å for Ta", "note": "The lattice lengths are the unstrained crystal's, and the bare levels the strained film's.", "hse06_gap_eV": 5.79, "r2scan_rvv10_gap_without_spin_orbit_coupling_eV": 4.66, "spin_orbit_coupling_included": true, "bare_ionisation_energy_eV": 7.79, "bare_electron_affinity_eV": 2.0}, "fit": "2 cells of ScTaO₄(010) on 3 of Na₂PtO₂(011), with [10-1] along [31-1], in 48.9 Å² and 171 atoms; the film is strained by +2.1% and −2.4% in the plane and +0.7% along its normal", "values": {"valence_offset_eV": -2.19, "conduction_offset_eV": 0.42, "work_of_separation_J_per_m2": 1.21, "shortest_distance_across_A": 2.12, "interface_dipole_eV": 2.56, "alignment": "straddling (type I), with the lower conduction edge in Na₂PtO₂ and the higher valence edge in Na₂PtO₂"}, "standard_errors": {}, "definitions": {"valence_offset_eV": "The film's valence edge less the substrate's.", "conduction_offset_eV": "The film's conduction edge less the substrate's.", "work_of_separation_J_per_m2": "The energy to part the interface into two relaxed slabs, with the film still strained.", "shortest_distance_across_A": "The shortest distance between an atom of the substrate and one of the film.", "interface_dipole_eV": "How far joining raises the film's levels against the substrate's, from where a common vacuum level puts them."}, "search": ["the learned potential PET-MAD, with D3's dispersion, relaxed 32 placings, and has a work of separation of 1.30 J/m² for this one", "Na₂PtO₂ ends, before relaxing and in one cell of its face, in Na, O at 0.7 Å, Pt at 1.3 Å, O at 1.9 Å", "ScTaO₄ ends, before relaxing and in one cell of its face, in O₂, Sc at 0.4 Å, Ta at 1.2 Å, O₂ at 1.6 Å"], "other_endings": [], "bonding": "shortest distance across 2.12 Å (O–Na, the film's atom first); contacts within 1.17 times their covalent radii and 0.7 Å of both atoms' shortest: O–Na 10.2 per nm² at 2.12–2.54 Å, Sc–O 4.1 per nm² at 2.28–2.37 Å", "structure": {"cell_A": [[-4.704, -5.197, 0.0], [4.704, -5.197, 0.0], [0.0, 0.0, 56.0]], "symbols": "Na O Pt O Na Na O Pt O Na Na O Pt O Na Na O Pt O Na Na O Pt O Na Na O Pt O Na Na O Pt O Na Na O Pt O Na Na O Pt O Na Na O Pt O Na Na O Pt O Na Na O Pt O Na Na O Pt O Na Na O Pt O Na Na O Pt O Na O O Sc Ta O O O O Ta Sc O O O O Sc Ta O O O O Ta Sc O O O O Sc Ta O O O O Ta Sc O O O O Sc Ta O O O O Ta Sc O O O O Sc Ta O O O O Ta Sc O O O O Sc Ta O O O O Ta Sc O O O O Sc Ta O O O O Ta Sc O O O O Sc Ta O O O O Ta Sc O O", "substrate_atoms": 75, "positions_from_the_learned_potential_A": [[0.0, -5.18, 6.99], [-1.57, -3.69, 7.61], [-0.0, -2.52, 8.21], [3.13, -6.53, 8.8], [-1.58, -4.96, 9.56], [-1.57, -1.99, 10.99], [-0.0, -0.44, 11.73], [0.0, -4.45, 12.31], [-1.57, -3.26, 12.89], [-0.0, -1.72, 13.63], [-1.57, -3.96, 15.07], [-0.0, -2.42, 15.81], [3.14, -6.43, 16.39], [-0.0, -0.04, 16.97], [-0.0, -3.7, 17.71], [0.0, -0.74, 19.15], [-0.0, -4.41, 19.9], [-1.57, -3.22, 20.47], [-0.0, -2.04, 21.06], [3.15, -5.67, 21.78], [-0.03, -2.74, 23.27], [3.06, -6.28, 23.94], [-1.59, -5.16, 24.63], [-0.08, -4.1, 25.57], [-1.44, -2.22, 25.83], [3.14, -5.18, 6.99], [1.57, -3.69, 7.61], [-1.57, -7.71, 8.21], [-3.14, -6.53, 8.8], [1.56, -4.96, 9.56], [1.57, -1.99, 10.99], [-1.57, -5.64, 11.73], [3.14, -4.45, 12.31], [1.57, -3.26, 12.89], [-1.57, -6.92, 13.63], [1.57, -3.96, 15.07], [-1.57, -7.62, 15.81], [-3.14, -6.43, 16.39], [-1.57, -5.24, 16.97], [3.14, -3.7, 17.71], [-1.57, -5.94, 19.15], [3.14, -4.41, 19.9], [1.57, -3.22, 20.47], [-1.57, -7.24, 21.07], [-3.14, -5.68, 21.74], [-1.54, -7.94, 23.29], [-3.11, -6.3, 23.84], [1.56, -5.16, 24.76], [3.23, -4.17, 25.51], [1.5, -2.34, 25.76], [-3.14, -5.18, 6.99], [-0.0, -8.88, 7.61], [1.57, -7.71, 8.21], [-0.0, -6.53, 8.8], [-0.01, -10.16, 9.56], [-0.0, -7.19, 10.99], [1.57, -5.64, 11.73], [-3.14, -4.45, 12.31], [0.0, -8.45, 12.89], [1.57, -6.92, 13.63], [0.0, -9.16, 15.07], [1.57, -7.62, 15.81], [0.0, -6.43, 16.39], [1.57, -5.24, 16.97], [-3.14, -3.7, 17.71], [1.57, -5.94, 19.15], [-3.14, -4.41, 19.9], [-0.0, -8.41, 20.47], [1.57, -7.23, 21.05], [-0.0, -5.68, 21.81], [1.56, -7.87, 23.24], [0.02, -6.27, 24.02], [0.01, -10.35, 24.49], [-3.16, -4.01, 25.1], [0.08, -7.65, 25.82], [0.08, -8.79, 49.01], [-2.35, -5.59, 49.01], [-1.13, -1.99, 48.5], [-3.49, -4.59, 47.91], [0.15, -6.2, 47.41], [-2.42, -2.98, 47.42], [-2.45, -5.57, 46.23], [0.18, -8.81, 46.23], [1.22, -7.19, 45.8], [-1.13, -4.6, 44.97], [-2.24, -2.82, 44.64], [-0.01, -6.37, 44.64], [-0.01, -8.98, 43.3], [-2.24, -5.41, 43.3], [-1.13, -2.0, 43.01], [-3.48, -4.59, 42.12], [0.19, -6.24, 41.73], [-2.45, -2.95, 41.73], [-2.45, -5.54, 40.51], [0.19, -8.84, 40.51], [1.22, -7.19, 40.13], [-1.13, -4.59, 39.24], [-2.24, -2.81, 38.94], [-0.01, -6.38, 38.94], [-0.01, -8.98, 37.58], [-2.24, -5.41, 37.58], [-1.13, -2.0, 37.29], [-3.48, -4.59, 36.4], [0.19, -6.24, 36.01], [-2.45, -2.95, 36.01], [-2.45, -5.54, 34.79], [0.19, -8.84, 34.79], [1.22, -7.19, 34.41], [-1.13, -4.59, 33.52], [-2.24, -2.81, 33.22], [-0.01, -6.38, 33.22], [-0.02, -8.99, 31.85], [-2.25, -5.41, 31.85], [-1.13, -1.99, 31.6], [-3.48, -4.6, 30.68], [0.21, -6.24, 30.33], [-2.47, -2.94, 30.36], [-2.41, -5.51, 29.03], [0.16, -8.89, 29.02], [1.25, -7.22, 28.74], [-1.02, -4.63, 27.75], [-2.3, -2.95, 27.62], [0.09, -6.34, 27.56], [0.08, -3.59, 49.01], [2.35, -5.59, 49.01], [-1.13, -7.19, 48.5], [1.22, -4.59, 47.91], [0.15, -1.0, 47.41], [2.28, -2.98, 47.42], [2.26, -5.57, 46.23], [0.18, -3.61, 46.23], [1.22, -1.99, 45.8], [3.58, -4.6, 44.97], [2.46, -2.82, 44.64], [-0.01, -1.17, 44.64], [-0.01, -3.78, 43.3], [2.46, -5.41, 43.3], [-1.13, -7.19, 43.01], [1.22, -4.59, 42.12], [0.19, -1.05, 41.73], [2.26, -2.95, 41.73], [2.26, -5.54, 40.51], [0.19, -3.65, 40.51], [1.22, -2.0, 40.13], [3.58, -4.59, 39.24], [2.46, -2.81, 38.94], [-0.01, -1.18, 38.94], [-0.01, -3.78, 37.58], [2.46, -5.41, 37.58], [-1.13, -7.19, 37.29], [1.22, -4.59, 36.4], [0.19, -1.05, 36.01], [2.26, -2.95, 36.01], [2.26, -5.54, 34.79], [0.19, -3.65, 34.79], [1.22, -2.0, 34.41], [3.58, -4.59, 33.52], [2.46, -2.81, 33.22], [-0.01, -1.18, 33.22], [-0.02, -3.78, 31.86], [2.47, -5.4, 31.86], [-1.12, -7.19, 31.58], [1.22, -4.58, 30.69], [0.19, -1.04, 30.31], [2.22, -2.93, 30.36], [2.3, -5.53, 29.03], [0.18, -3.67, 29.03], [1.21, -1.96, 28.73], [3.55, -4.6, 27.76], [2.46, -2.83, 27.65], [0.07, -1.17, 27.44]], "relaxed_positions_A": [[0.0, -5.18, 6.99], [-1.57, -3.69, 7.61], [-0.0, -2.52, 8.21], [3.13, -6.53, 8.8], [-1.58, -4.96, 9.56], [-1.57, -1.99, 10.99], [0.0, -0.44, 11.73], [0.0, -4.45, 12.31], [-1.57, -3.26, 12.89], [0.0, -1.72, 13.63], [-1.57, -3.96, 15.07], [0.0, -2.42, 15.81], [3.14, -6.43, 16.39], [0.0, -0.04, 16.97], [0.0, -3.7, 17.71], [0.0, -0.74, 19.15], [0.0, -4.41, 19.9], [-1.57, -3.22, 20.47], [-0.0, -2.04, 21.06], [3.15, -5.67, 21.8], [-0.03, -2.75, 23.26], [3.05, -6.29, 23.95], [-1.59, -5.17, 24.65], [-0.09, -4.13, 25.63], [-1.45, -2.24, 25.84], [3.14, -5.18, 6.99], [1.57, -3.69, 7.61], [-1.57, -7.71, 8.21], [-3.14, -6.53, 8.8], [1.56, -4.96, 9.56], [1.57, -1.99, 10.99], [-1.57, -5.64, 11.73], [3.14, -4.45, 12.31], [1.57, -3.26, 12.89], [-1.57, -6.92, 13.63], [1.57, -3.96, 15.07], [-1.57, -7.62, 15.81], [-3.14, -6.43, 16.39], [-1.57, -5.24, 16.97], [3.14, -3.7, 17.71], [-1.57, -5.94, 19.15], [3.14, -4.41, 19.9], [1.57, -3.22, 20.47], [-1.56, -7.24, 21.07], [-3.14, -5.67, 21.74], [-1.54, -7.96, 23.28], [-3.1, -6.3, 23.83], [1.55, -5.18, 24.79], [3.24, -4.21, 25.56], [1.51, -2.37, 25.76], [-3.14, -5.18, 6.99], [-0.0, -8.88, 7.61], [1.57, -7.71, 8.21], [-0.0, -6.53, 8.8], [-0.01, -10.16, 9.56], [-0.0, -7.19, 10.99], [1.57, -5.64, 11.73], [-3.14, -4.45, 12.31], [0.0, -8.45, 12.89], [1.57, -6.92, 13.63], [0.0, -9.16, 15.07], [1.57, -7.62, 15.81], [0.0, -6.43, 16.39], [1.57, -5.24, 16.97], [-3.14, -3.7, 17.71], [1.57, -5.94, 19.15], [-3.14, -4.41, 19.9], [0.0, -8.41, 20.47], [1.57, -7.23, 21.05], [-0.0, -5.68, 21.82], [1.56, -7.9, 23.24], [0.03, -6.29, 24.04], [0.0, -10.38, 24.53], [-3.17, -4.02, 25.11], [0.07, -7.66, 25.84], [0.09, -8.79, 49.03], [-2.35, -5.59, 49.03], [-1.13, -1.99, 48.52], [-3.49, -4.6, 47.94], [0.15, -6.2, 47.44], [-2.42, -2.99, 47.44], [-2.44, -5.58, 46.25], [0.18, -8.82, 46.25], [1.23, -7.2, 45.82], [-1.12, -4.6, 44.99], [-2.24, -2.82, 44.66], [-0.01, -6.38, 44.66], [-0.01, -8.98, 43.33], [-2.24, -5.41, 43.33], [-1.12, -2.0, 43.03], [-3.48, -4.6, 42.14], [0.19, -6.25, 41.76], [-2.44, -2.95, 41.76], [-2.44, -5.55, 40.53], [0.2, -8.85, 40.53], [1.23, -7.2, 40.15], [-1.12, -4.6, 39.26], [-2.24, -2.81, 38.97], [-0.01, -6.39, 38.97], [-0.01, -8.98, 37.61], [-2.24, -5.41, 37.61], [-1.12, -2.0, 37.31], [-3.48, -4.6, 36.42], [0.19, -6.25, 36.04], [-2.44, -2.95, 36.04], [-2.44, -5.55, 34.82], [0.2, -8.85, 34.82], [1.23, -7.2, 34.43], [-1.12, -4.6, 33.54], [-2.24, -2.81, 33.25], [-0.01, -6.39, 33.25], [-0.01, -9.0, 31.88], [-2.24, -5.42, 31.88], [-1.12, -2.0, 31.62], [-3.47, -4.6, 30.7], [0.22, -6.25, 30.36], [-2.47, -2.94, 30.39], [-2.41, -5.51, 29.04], [0.16, -8.89, 29.05], [1.25, -7.22, 28.76], [-1.01, -4.63, 27.76], [-2.3, -2.95, 27.64], [0.09, -6.36, 27.58], [0.09, -3.6, 49.03], [2.35, -5.59, 49.03], [-1.13, -7.19, 48.52], [1.22, -4.6, 47.94], [0.15, -1.0, 47.44], [2.29, -2.99, 47.44], [2.26, -5.58, 46.25], [0.18, -3.62, 46.25], [1.23, -2.0, 45.82], [3.58, -4.6, 44.99], [2.46, -2.82, 44.66], [-0.01, -1.18, 44.66], [-0.01, -3.79, 43.33], [2.46, -5.41, 43.33], [-1.12, -7.2, 43.03], [1.23, -4.6, 42.14], [0.19, -1.05, 41.76], [2.26, -2.95, 41.76], [2.26, -5.55, 40.53], [0.2, -3.65, 40.53], [1.23, -2.0, 40.15], [3.58, -4.6, 39.26], [2.46, -2.81, 38.97], [-0.01, -1.19, 38.97], [-0.01, -3.79, 37.61], [2.46, -5.41, 37.61], [-1.12, -7.2, 37.31], [1.23, -4.6, 36.42], [0.19, -1.05, 36.04], [2.26, -2.95, 36.04], [2.26, -5.55, 34.82], [0.2, -3.65, 34.82], [1.23, -2.0, 34.43], [3.58, -4.6, 33.54], [2.46, -2.81, 33.25], [-0.01, -1.19, 33.25], [-0.02, -3.79, 31.89], [2.47, -5.41, 31.88], [-1.12, -7.2, 31.6], [1.23, -4.59, 30.7], [0.2, -1.06, 30.34], [2.23, -2.93, 30.38], [2.3, -5.53, 29.06], [0.18, -3.68, 29.06], [1.22, -1.96, 28.74], [3.55, -4.6, 27.79], [2.45, -2.85, 27.66], [0.06, -1.17, 27.47]], "largest_force_eV_per_A": 0.015}, "run_times": ["structure search with the learned potential PET-MAD and D3 (171 atoms): 263 s on 16 vCPUs (AMD EPYC).", "r²SCAN+rVV10 potentials and edges of a bulk crystal in our DFT code, 2 runs (5 to 12 atoms): 5 s each on 16 vCPUs (AMD EPYC).", "HSE06 band edges of a bulk crystal in our DFT code, 2 runs (5 to 12 atoms): 7 to 11 s each on 16 vCPUs (AMD EPYC).", "r²SCAN+rVV10 relaxation of a slab in our DFT code, 3 runs (75 to 171 atoms): 26 to 261 s each on 16 vCPUs (AMD EPYC).", "r²SCAN+rVV10 single point of a slab in our DFT code, 3 runs (75 to 171 atoms): 37 to 328 s each on 16 vCPUs (AMD EPYC)."]}